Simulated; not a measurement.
{"formula": "La3AsO7", "space_group": "Cmcm", "property": "Bader charges", "method": {"name": "r²SCAN, with Bader's analysis of the density", "program": "our DFT code", "known_error": "In our tests on over 100 crystals, our DFT code's and VASP's mean charges of an element differed by 0.01 e in the median, and by about 0.3 e at most, in perchlorates, where our DFT code's match a calculation with all the electrons."}, "notes": ["Sites are numbered by element in the order of the structure's list, and are given only where an element's atoms differ by 0.05 e or more.", "A Bader charge is not an oxidation state: in a salt it's usually smaller, and in an alloy it also counts how the atoms share the space.", "Our own script averages the atoms' charges, and gives any maximum of the density on a bond between two like atoms of a non-metal or metalloid to those atoms.", "The remaining notes are on the crystal's structure and ground state.", "The gap in r²SCAN is typically 20 to 30% too narrow, by our tests."], "values": {"mean_charges_e": {"La": 2.14, "As": 2.75, "O": -1.31}, "charges_of_unlike_sites_e": {"O1": -1.37, "O2": -1.25, "O3": -1.37, "O4": -1.3}, "mean_basin_volumes_Å3": {"La": 18.3, "As": 6.7, "O": 14.0}}, "structure": {"cell": {"a": 7.629, "b": 10.886, "c": 7.692}, "sites": [["La", "4a", 0, 0, 0], ["La", "8g", 0.2338, 0.2675, 0.25], ["As", "4b", 0, 0.5, 0], ["O", "4c", 0, 0.1319, 0.25], ["O", "4c", 0, 0.4487, 0.25], ["O", "4c", 0, 0.8715, 0.25], ["O", "16h", 0.1746, 0.384, 0.5265]], "relaxed_in": "r²SCAN", "starting_structure": "a guess, made by putting other elements into a known structure and scaling its cell"}, "ground_state": {"method": "r²SCAN", "program": "our DFT code", "energy_above_hull_meV_per_atom": 127, "magnetic_order": "none"}, "notes_on_the_results": {"notes": ["The remaining notes are on the crystal's structure and ground state.", "The crystal lies 127 meV per atom above another structure of this formula, one built by analogy with a form of La₃PO₇, in space group C2/m."]}, "run_times": {"this_property": ["Our DFT code, r²SCAN single point with Bader charges (22 atoms, 128 k-points): 36 s on 4 vCPUs (AMD EPYC)."]}}